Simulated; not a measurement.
{"formula": "Y2Se2S", "space_group": "Cmcm", "property": "Seebeck coefficient against doping and temperature", "of": {"carriers": "holes"}, "method": {"name": "Boltzmann equation at a constant relaxation time, on HSE06's bands with spin–orbit coupling, as our own script fitted them to its levels and r²SCAN's", "program": "The DFT code and BoltzTraP2 26.3.1", "known_error": "In our tests on 16 doped crystals with gaps under 1 eV in r²SCAN, it missed 66 measured coefficients by 20 μV/K in the median, and nine in ten by under 70. Our checks add no k-points between the lines that a note describes, so a value can occasionally be off by several times what they show, above all where many bands cross near an edge, as in a supercell."}, "notes": ["Each mass is that of one parabolic band with as many holes and the same conductivity or Seebeck coefficient.", "The values without an axis are for grains of all orientations side by side.", "While one sign of carrier conducts, the coefficient depends on how the relaxation time changes with energy, and not on its length. The second set of values has scattering in proportion to the density of states, which in doped crystals missed measurements by more, nearly always falling short, and sometimes had the wrong sign.", "The highest power factor is sought among the dopings of 10¹⁷ to 10²¹ per cm³ that give the coefficient the carriers' own sign, and leave the Fermi level within 0.5 eV of the gap.", "Doping only moves the Fermi level in the static crystal's bands, which is crude at 10²¹ per cm³. Phonon drag and polarons are left out, and whether the crystal can be so doped or so heated isn't calculated."], "values": {"net_doping_per_cm3": [1e+18, 1e+19, 1e+20, 1e+21], "seebeck_coefficient_microvolt_per_K": {"300 K": [424, 233, 85, 25], "600 K": [524, 328, 152, 53], "900 K": [585, 389, 204, 80]}, "seebeck_coefficient_with_scattering_by_density_of_states_microvolt_per_K": {"300 K": [368, 180, 46, -6], "600 K": [460, 265, 95, -5], "900 K": [514, 318, 135, 5]}, "seebeck_coefficient_by_axis_microvolt_per_K": {"a": {"300 K": [418, 228, 84, 33], "600 K": [522, 327, 155, 70], "900 K": [590, 395, 214, 105]}, "b": {"300 K": [423, 233, 87, 30], "600 K": [526, 331, 157, 62], "900 K": [591, 395, 211, 89]}, "c": {"300 K": [425, 234, 85, 19], "600 K": [523, 327, 150, 41], "900 K": [581, 384, 198, 65]}}, "conductivity_over_relaxation_time_1e18_per_ohm_m_s": {"300 K": [0.052, 0.51, 4.4, 28], "600 K": [0.046, 0.45, 4.1, 27], "900 K": [0.041, 0.4, 3.8, 26]}, "conductivity_over_relaxation_time_by_axis_1e18_per_ohm_m_s": {"a": {"300 K": [0.03, 0.29, 2.5, 18], "600 K": [0.026, 0.26, 2.3, 18], "900 K": [0.023, 0.23, 2.2, 18]}, "b": {"300 K": [0.032, 0.32, 2.8, 20], "600 K": [0.029, 0.28, 2.6, 20], "900 K": [0.026, 0.26, 2.5, 19]}, "c": {"300 K": [0.092, 0.91, 8.1, 47], "600 K": [0.082, 0.81, 7.5, 44], "900 K": [0.072, 0.72, 6.7, 41]}}, "undoped_seebeck_coefficient_microvolt_per_K": {"600 K": -50, "900 K": -70}, "undoped_seebeck_coefficient_with_scattering_by_density_of_states_microvolt_per_K": {"600 K": -164, "900 K": -185}, "undoped_seebeck_coefficient_by_axis_microvolt_per_K": {"a": {"600 K": -562, "900 K": -428}, "b": {"600 K": -262, "900 K": -215}, "c": {"600 K": 481, "900 K": 317}}, "undoped_conductivity_over_relaxation_time_1e18_per_ohm_m_s": {"600 K": 1.4e-05, "900 K": 0.0016}, "undoped_conductivity_over_relaxation_time_by_axis_1e18_per_ohm_m_s": {"a": {"600 K": 1.4e-05, "900 K": 0.0016}, "b": {"600 K": 1.1e-05, "900 K": 0.0012}, "c": {"600 K": 1.8e-05, "900 K": 0.0019}}, "undoped_carriers_of_each_sign_per_cm3": {"600 K": 150000000000000.0, "900 K": 1.8e+16}, "fermi_level_below_the_valence_band_top_eV": {"300 K": [-0.06, 0.0, 0.12, 0.43], "600 K": [-0.18, -0.06, 0.09, 0.41], "900 K": [-0.33, -0.15, 0.05, 0.39]}, "conductivity_mass_in_electron_masses": {"300 K": [0.55, 0.56, 0.63, 1.0], "600 K": [0.62, 0.62, 0.68, 1.0], "900 K": [0.7, 0.7, 0.75, 1.1]}, "seebeck_mass_in_electron_masses": {"300 K": [0.58, 0.59, 0.65, 0.83], "600 K": [0.63, 0.64, 0.67, 0.89], "900 K": [0.68, 0.68, 0.71, 0.93]}, "highest_power_factor_over_relaxation_time_1e10_W_per_m_K2_s": {"300 K": 3.5, "600 K": 9.7, "900 K": 18}, "doping_at_that_power_factor_per_cm3": {"300 K": 4e+19, "600 K": 1e+20, "900 K": 3e+20}, "seebeck_coefficient_at_that_power_factor_microvolt_per_K": {"300 K": 130, "600 K": 131, "900 K": 131}, "gap_of_these_bands_eV": 1.27}, "structure": {"cell": {"a": 3.969, "b": 13.076, "c": 9.535}, "sites": [["Y", "4a", 0, 0, 0], ["Y", "4c", 0, 0.2622, 0.25], ["Se", "8f", 0, 0.3521, 0.5669], ["S", "4c", 0, 0.9044, 0.25]], "relaxed_in": "r²SCAN", "starting_structure": "a guess, made by putting other elements into another crystal's structure, and relaxing or resizing it with learned potentials"}, "ground_state": {"method": "r²SCAN", "program": "dft", "energy_above_hull_meV_per_atom": 13, "magnetic_order": "none"}, "notes_on_the_results": {"notes": ["The bands are r²SCAN's, corrected by a fit to HSE06's own levels at 39 k-points. Near the edges the fit misses a point that is left out of it by about 1 meV, on average.", "The bands have a gap of 1.27 eV, against a gap of 0.88 eV in r²SCAN with spin–orbit coupling.", "Within 0.3 eV of their top, the valence bands have maxima at Γ (one valley).", "The sums count the calculated bands' states within 1.2 eV of the band edges, with BoltzTraP2's limit on the Fermi function's argument (fd._FD_XMAX) set to 60. For the second set, our script finds the mean squared velocity at each energy in bins of 0.005 meV, on up to eight randomly shifted k-meshes.", "BoltzTraP2 interpolated the bands from 705 k-points that symmetry leaves distinct, and misses further points near the edges by about 1 meV. The crystal's lattice planes lie up to 9.5 Å apart, so each k-point near a band edge was put on a line of 16 across the zone, at right angles to those planes. As a check, the sums were repeated with lines of half as many, and with a Fourier series that is smoother from one line to the next, each time with other random shifts. That changes the given tables of Seebeck coefficients and conductivities by 1% or less, with a coefficient's size taken as at least 86 μV/K and at most 500.", "The undoped values hang on the gap, and the coefficient above all on the assumption that electrons and holes have the same relaxation time. At 600 and 900 K they hold only for a perfect crystal, since a real one's defects can outnumber so few carriers. At 300 K so few carriers cross the gap that they aren't given.", "The remaining notes are on the crystal's structure and ground state.", "At its size, the gap in r²SCAN is typically 20 to 40% too narrow, by our tests, and can be under half the real one."]}, "run_times": {"this_property": ["r²SCAN+SOC single point with band energies, 5 runs (10 atoms, 96 k-points): from 14 s (bands at 9 k-points) to 36 s (bands at 83 k-points) on 16 vCPUs (Intel Xeon), summing to 1.9 min.", "Gaussian-process model of a hybrid's correction to the bands, 3 runs: 1 s each on 4 vCPUs (AMD EPYC), summing to 3 s.", "HSE06+SOC single point with band energies, 2 runs (10 atoms, 20 k-points, light settings): 1.9 min (bands at 12 k-points) and 2.5 min (bands at 18 k-points) on 16 vCPUs (Intel Xeon).", "r²SCAN+SOC single point with band energies, 5 runs (10 atoms, 96 k-points): from 61 s to 69 s (both of those: bands at 113 k-points) on 16 vCPUs (Intel Xeon), summing to 5.5 min.", "BoltzTraP2, band interpolation and Boltzmann transport, 3 runs (10 atoms, 7 bands): from 8 s (375 irreducible k-points) to 11 s (705 irreducible k-points) on 4 vCPUs (AMD EPYC), summing to 29 s.", "BoltzTraP2, band interpolation and search for valleys (10 atoms, 7 bands, 147 irreducible k-points): 2 s on 4 vCPUs (AMD EPYC).", "Together these used 3.2 vCPU-hours."]}}